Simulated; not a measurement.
{"formula": "YAg3Al2", "space_group": "Cmmm", "property": "orbital make-up of the electronic states", "method": {"name": "r²SCAN, with Löwdin's projections of the states", "program": "our DFT code", "known_error": "In our tests on 61 crystals, our DFT code and VASP agreed within 0.05 eV on a centre and 1 point on a share nine times in ten, but another choice of orbitals often changes a share by 10 to 60% of itself, and typically moves a centre by 0.1 eV, or by 0.3 for an early metal's d and 0.7 for a metal's p."}, "notes": ["Our DFT code projects the states on free atoms' orbitals, made orthogonal by Löwdin's method, and our own script averages over energy, so counts and shares are approximate.", "A shell's centre is the mean energy of the middle 80% of its filled states, over all its element's atoms, and its marks are the means around their 10% and 90% points. Its count includes its share of the bonds, so a formally empty shell has one too.", "Energies are from the Fermi level, and states are counted down to −12 eV, or −17 for Y 4d and Al 3p. A shell may have gaps between its marks, so its centre is a mean and needn't be a level. Weight in a distant band can pull a mark far out, and the centre too.", "Densities of states are of both spins, and are converged to about 5%, except beside narrow peaks and in dips. Those at the Fermi level are averaged over about 0.1 eV, so beside a steep edge they take in its tail.", "The rest of the states lies in shells that aren't named, such as most elements' outer s, or in no orbital, as between the atoms. Most metals' empty p shells aren't projected on, so their neighbours' counts and shares take in part of that weight.", "The d shell of Y is wide enough to take in part of the neighbours' states, so its weight in the filled states and at the Fermi level can be too high."], "structure": {"cell": {"a": 5.367, "b": 9.5, "c": 4.464}, "sites": [["Y", "2a", 0, 0, 0], ["Ag", "2c", 0.5, 0, 0.5], ["Ag", "4i", 0, 0.3235, 0], ["Al", "4f", 0.25, 0.25, 0.5]], "relaxed_in": "r²SCAN", "starting_structure": "a guess, made by putting other elements into another crystal's structure, and relaxing or resizing it with learned potentials"}, "values": {"filled_shells": {"Y 4d": {"electrons_per_atom": 2.1, "centre_eV": -2.12, "lower_mark_eV": -6.3, "upper_mark_eV": -0.2}, "Ag 4d": {"electrons_per_atom": 9.7, "centre_eV": -5.55, "lower_mark_eV": -6.6, "upper_mark_eV": -4.3}, "Al 3p": {"electrons_per_atom": 2.7, "centre_eV": -3.18, "lower_mark_eV": -7.0, "upper_mark_eV": -0.6}}, "states_at_the_fermi_level_per_eV_per_atom": 0.37, "mean_states_per_eV_per_atom_in_ranges_from_the_fermi_level": {"−1.5 to 0 eV": 0.44, "−0.3 to 0 eV": 0.4, "0 to 0.3 eV": 0.35, "0 to 1.5 eV": 0.28}, "shares_at_the_fermi_level_percent": {"Y 4d": 38, "Al 3p": 33, "Ag 4d": 7, "the rest": 22}, "states_at_the_fermi_level_per_eV_per_atom_of_its_element": {"Y 4d": 0.83, "Ag 4d": 0.054, "Al 3p": 0.36}}, "ground_state": {"method": "r²SCAN", "program": "our DFT code", "energy_above_hull_meV_per_atom": 16, "magnetic_order": "none"}, "notes_on_the_results": {"notes": ["Within 1.5 eV of the Fermi level the density of states, per eV and atom and averaged over about 0.1 eV, is highest (0.50) at −0.75 eV. Within 1.5 eV of the Fermi level it is lowest (0.22) at +1.25 eV."]}, "run_times": {"this_property": ["Our DFT code, r²SCAN single point with density of states (6 atoms, 8×8×8 k-mesh, 2,940-point k-mesh for the density of states): 15 s on 16 vCPUs (AMD EPYC)."]}}